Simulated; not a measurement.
{"property": "nucleation of a metal on a surface: a small cluster, flat against heaped", "metal": "Rh", "atoms": 5, "substrate": "bare TiC(100)", "series": ["Rh clusters on bare TiC(100), by the number of atoms", "Clusters of 5 atoms on bare TiC(100), by the metal", "Clusters of 5 Rh atoms, by the substrate"], "slab": "The slab was cut from the bulk crystal, with 4 atomic layers. The lowest 2 are held at the bulk's places. Its cell has 104 atoms. ", "method": "Plane-wave PAW DFT, with a dipole correction, a 3×3 k-mesh and 0.15 eV of Gaussian smearing, from which the energies are extrapolated to none. r²SCAN+rVV10 (cutoff 450 eV) chose the structures. RPBE (420 eV) and PBEsol (420 eV) relaxed those again wherever they give a value, with no wider search. All are on r²SCAN+rVV10's lattice. In the DFT code each final energy had a search for lower electronic states with collinear spins, which doesn't try every magnetic order. There is no spin–orbit, zero-point or thermal term, and no vibrations were calculated. The free atom is in each method's lowest state, which needn't be the real atom's.", "search": "The learned potentials PET-MAD-S v1.6.0 and PET-OMat-S v1.0.0 (with D3) and a third one relaxed 470 random, grown and altered starts, and any that split or came within 4.3 Å of its periodic image was dropped. r²SCAN+rVV10 at 450 eV on a 2×2 k-mesh shifted off Γ began to relax 27 of their low structures, and went on with 3, of which 3 had the full settings. A potential also chose some of the relaxations' steps, but every structure here ends on DFT's own forces (at most 0.06 eV/Å, or 0.08 in the other relaxed methods).", "definitions": "A cluster is heaped if an atom sits on top of others, or stands over 1.2 Å above one and clearly further from the slab, so an upright one counts. Any other is called flat, and can be tilted, puckered or even three-dimensional. Either may be a saddle. One under which a bond of the slab has parted counts apart, as reacted. Reactions, alloying and defects weren't searched for. But for their difference, the energies are of the lower of flat and heaped, and a positive binding is a gain.", "known_errors": "This method missed our own marks against measurements. In r²SCAN+rVV10, dimers' binding on metals had a median error of 47% (0.09 eV; always guessing the measured median gives 34%), too strong in 6 of 14, with the right sign in 10 of 11 changes over 0.1 eV. Lone atoms' binding, nearly all on metals, had a median error of 26% (0.53 eV; always guessing the measured median gives 15%), too strong in 21 of 26, with the right sign in 48 of 62 changes over 0.1 eV. Whether the flat cluster of six is the lower gave the observed wetting in 50 of 59 pairs, and wrongly said 'wets' in 9 and 'does not wet' in 0, while guessing that metals alone are wetted gets 50. No nitride, silica or passivated face was among these. A search of twice the effort from another seed, on 25 random pairs of this sort, ended over 0.1 eV lower for 8 of 129 structures and as much higher for 1 (by at most 1.2 eV, or 11% of that one's binding against free atoms). It found 6 forms that the first hadn't, and missed 3. With a denser mesh (and a metal one layer thicker) or a wider sheet, the binding per atom of 12 clusters of four against free atoms moved by at most 0.09 eV (2%). Heaped less flat moved by at most 0.11 eV (10% of its mean size), but for one case whose new search missed the lowest heap, by 2.0 eV.", "doubts": ["Some of these results are doubtful; see the notes after them."], "energies_eV": {"heaped less flat, for the whole cluster (positive if flat is lower)": {"r²SCAN+rVV10": 0.48, "RPBE": 0.45, "PBEsol": 0.58}, "binding per atom, against lone adatoms": {"r²SCAN+rVV10": 0.64, "RPBE": 0.57, "PBEsol": 0.65}, "binding of the last atom, against a lone adatom": {"r²SCAN+rVV10": 0.85, "RPBE": 0.75, "PBEsol": 0.85}, "energy per atom over the bulk metal": {"r²SCAN+rVV10": 0.99, "RPBE": 0.77, "PBEsol": 0.96}, "binding per atom, against free atoms": {"r²SCAN+rVV10": 4.79, "RPBE": 4.21, "PBEsol": 5.72}, "binding against two clusters, of 3 and 2 atoms": {"r²SCAN+rVV10": 0.97, "RPBE": 0.76, "PBEsol": 1.01}}, "agreement_on_the_sign": {"heaped less flat, for the whole cluster (positive if flat is lower)": "all 3 methods agree", "binding per atom, against lone adatoms": "all 3 methods agree"}, "reacted_over_the_lowest_intact_in_r²SCAN+rVV10_eV": -0.09, "structures_in_r²SCAN+rVV10": {"surface_cell_ang": [[11.02, 0.0], [0.0, 11.02]], "flat": {"shape": "planar", "raised_atoms": 0, "distances_between_neighbours_ang": [2.57, 2.58, 2.58, 2.59, 2.61], "each_atom's_nearest_in_the_slab_ang": ["C 1.93", "C 1.90", "C 1.92", "C 1.93", "C 1.93"], "heights_over_the_clean_slab's_highest_atom_but_H_ang": [1.85, 1.81, 1.86, 1.82, 1.85], "largest_move_of_a_slab_atom_but_H_ang": 0.09, "bader_charge_e": -0.88, "atoms'_Hirshfeld_moments_muB": [0.6, 0.3, 0.4, 0.1, 0.7], "moment_of_the_cell_muB": 2.3, "work_function_eV": 3.98, "binding_within_the_cluster_lifted_off_and_frozen_eV": 9.84, "binding_of_that_frozen_cluster_to_the_slab_eV": 14.13, "distance_to_its_periodic_image_ang": 5.2, "atoms_from_its_middle_ang": ["Rh 1.58 -0.47 0.02", "Rh -0.54 1.02 -0.03", "Rh -1.96 -1.17 0.02", "Rh 0.76 3.24 -0.02", "Rh 0.16 -2.62 0.01"], "nearest_slab_atoms_ang": ["C -0.65 1.20 -1.92", "C -2.34 -1.34 -1.85", "C 1.09 3.78 -1.84", "C 1.95 -0.48 -1.88", "C 0.23 -3.06 -1.87", "Ti 1.56 1.65 -1.93", "Ti -0.20 -0.92 -1.98", "Ti -1.11 3.37 -1.90", "Ti -2.82 0.83 -1.94", "Ti 2.41 -2.65 -1.93", "Ti -1.94 -3.52 -1.94", "Ti 4.09 -0.05 -1.94", "Ti 0.65 -5.15 -1.93", "Ti -4.48 -1.77 -1.94", "Ti 3.24 4.19 -1.94"]}, "heaped": {"shape": "three-dimensional", "raised_atoms": 1, "distances_between_neighbours_ang": [2.53, 2.53, 2.53, 2.53, 2.63, 2.64, 2.64, 2.64], "each_atom's_nearest_in_the_slab_ang": ["C 1.97", "C 1.97", "C 1.97", "C 1.97", "Ti 3.70"], "heights_over_the_clean_slab's_highest_atom_but_H_ang": [1.88, 1.88, 1.88, 1.88, 3.59], "largest_move_of_a_slab_atom_but_H_ang": 0.07, "bader_charge_e": -0.55, "atoms'_Hirshfeld_moments_muB": [0.9, 0.9, 0.9, 0.9, 1.2], "moment_of_the_cell_muB": 5.2, "work_function_eV": 4.29, "binding_within_the_cluster_lifted_off_and_frozen_eV": 12.2, "binding_of_that_frozen_cluster_to_the_slab_eV": 11.29, "distance_to_its_periodic_image_ang": 7.4, "atoms_from_its_middle_ang": ["Rh -1.83 -0.37 -0.34", "Rh -0.37 1.83 -0.34", "Rh 0.37 -1.83 -0.34", "Rh 1.83 0.37 -0.34", "Rh 0.00 0.00 1.37"], "nearest_slab_atoms_ang": ["C -0.43 2.16 -2.28", "C -2.16 -0.43 -2.28", "C 0.43 -2.16 -2.28", "C 2.16 0.43 -2.28", "Ti 0.00 0.00 -2.34", "Ti -2.59 1.73 -2.31", "Ti 1.73 2.59 -2.31", "Ti -1.73 -2.59 -2.31", "Ti 2.59 -1.73 -2.31", "Ti -0.86 4.27 -2.33", "Ti -4.27 -0.86 -2.33", "Ti 4.27 0.86 -2.33", "Ti 0.86 -4.27 -2.33"]}, "reacted": {"shape": "planar", "distances_between_neighbours_ang": [2.64, 2.75, 2.76, 2.78, 2.78, 2.86], "each_atom's_nearest_in_the_slab_ang": ["C 1.95, C 2.09", "C 1.95, C 2.09", "C 1.99, C 2.09", "C 1.98, C 2.09", "C 1.95"], "heights_over_the_clean_slab's_highest_atom_but_H_ang": [1.81, 1.82, 1.81, 1.82, 1.85], "slab_bonds_parted": {"C–Ti": 5}, "largest_move_of_a_slab_atom_but_H_ang": 2.03, "bader_charge_e": -0.45, "atoms'_Hirshfeld_moments_muB": [0.2, 0.2, 0.3, 0.2, 0.3], "moment_of_the_cell_muB": 2.0, "work_function_eV": 4.18, "distance_to_its_periodic_image_ang": 5.7, "atoms_from_its_middle_ang": ["Rh 2.39 -0.98 -0.01", "Rh 1.83 1.82 0.00", "Rh -0.88 1.17 -0.01", "Rh -0.36 -1.42 -0.01", "Rh -2.98 -0.60 0.03"], "nearest_slab_atoms_ang": ["C -3.41 -0.68 -1.87", "C 0.82 0.17 0.20", "C 2.56 2.73 -1.74", "C 3.41 -1.54 -1.75", "C -0.83 -2.40 -1.79", "C -1.69 1.91 -1.79", "Ti 1.30 -2.14 -1.90", "Ti 0.37 2.47 -1.90", "Ti -1.38 -0.27 -1.97", "Ti 3.13 0.63 -1.88", "Ti -2.98 -2.85 -1.89", "Ti -3.84 1.49 -1.89", "Ti -5.50 -1.13 -1.91"]}}, "lone_adatom": {"binding_against_the_free_atom_eV": {"r²SCAN+rVV10": 4.16, "RPBE": 3.64, "PBEsol": 5.07}, "in_r²SCAN+rVV10": {"each_atom's_nearest_in_the_slab_ang": ["C 2.09, C 2.09"], "heights_over_the_clean_slab's_highest_atom_but_H_ang": [1.61], "largest_move_of_a_slab_atom_but_H_ang": 0.16, "bader_charge_e": -0.06, "atoms'_Hirshfeld_moments_muB": [0.0], "moment_of_the_cell_muB": 0.0, "work_function_eV": 4.18}}, "free_atom's_unpaired_electrons": {"r²SCAN+rVV10": 3.0, "RPBE": 3.0, "PBEsol": 3.0}, "bulk_metal_cohesive_energy_eV": {"r²SCAN+rVV10": 5.79, "RPBE": 4.99, "PBEsol": 6.68}, "clean_slab_in_r²SCAN+rVV10": {"work_function_eV": 4.5}, "other_runs": "Those of the lone adatom, the clean slab and the other references are in this pair's record of two atoms, and each smaller cluster's in its own.", "notes_on_the_results": {"doubts": ["With 5 Rh a learned potential gave a lower structure that came too near its periodic image, such as an endless chain, so a larger cell may hold a lower and longer shape.", "With 3, 4 and 5 Rh a reacted structure lies lower in r²SCAN+rVV10, so the intact ones that the energies use are only metastable."]}, "run_times": ["relaxations with a learned potential, and not DFT, 5 runs (109 atoms): 1 to 27 s each on one shared H100.", "search for a cluster's structures on the learned potential PET-MAD-S v1.6.0 (109 atoms): 902 s on 8 vCPUs (AMD EPYC).", "search for a cluster's structures on the learned potential PET-OMat-S v1.0.0 (109 atoms): 364 s on 8 vCPUs (AMD EPYC).", "r²SCAN+rVV10 points of a first look at a cluster, in the DFT code, 11 runs (109 atoms): 117 to 290 s each on 16 vCPUs (AMD EPYC, Intel Xeon).", "r²SCAN+rVV10 points of a first look at a cluster (first steps chosen on PET-MAD-S v1.6.0, corrected to them), in the DFT code, 10 runs (109 atoms): 112 to 265 s each on 16 vCPUs (AMD EPYC, Intel Xeon).", "r²SCAN+rVV10 points of a first look at a cluster (first steps chosen on PET-OMat-S v1.0.0, corrected to them), in the DFT code, 6 runs (109 atoms): 133 to 773 s each on 16 vCPUs (AMD EPYC, Intel Xeon).", "r²SCAN+rVV10 points that relax a cluster, with the search for lower states (first steps chosen on PET-OMat-S v1.0.0, corrected to them), in the DFT code, 2 runs (109 atoms): 343 to 741 s each on 32 vCPUs (AMD EPYC).", "r²SCAN+rVV10 points that relax a cluster, with the search for lower states (first steps chosen on PET-MAD-S v1.6.0, corrected to them), in the DFT code (109 atoms): 810 s on 32 vCPUs (AMD EPYC).", "RPBE points that relax a cluster, with the search for lower states (first steps chosen on PET-OMat-S v1.0.0, corrected to them), in the DFT code, 2 runs (109 atoms): 229 to 419 s each on 32 vCPUs (AMD EPYC).", "PBEsol points that relax a cluster, with the search for lower states (first steps chosen on PET-OMat-S v1.0.0, corrected to them), in the DFT code, 2 runs (109 atoms): 395 to 496 s each on 32 vCPUs (Intel Xeon).", "r²SCAN+rVV10 single points of a cluster lifted off its slab, with the search for lower states, in the DFT code, 2 runs (5 atoms): 443 to 697 s each on 8 vCPUs (AMD EPYC, Intel Xeon)."]}